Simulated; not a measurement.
{"property": "nucleation of a metal on a surface: a small cluster, flat against heaped", "metal": "Mn", "atoms": 3, "substrate": "TiN(111), with a full layer of O in the places of the next N", "series": ["Mn clusters on TiN(111), with a full layer of O in the places of the next N, by the number of atoms", "Clusters of 3 atoms on TiN(111), with a full layer of O in the places of the next N, by the metal", "Clusters of 3 Mn atoms, by the substrate"], "slab": "The slab was cut from the bulk crystal, with 7 atomic layers, of which 4 are Ti. The lowest 3 are held at the bulk's places. A held layer of O covers its back. Its cell has 108 atoms. The full, ordered layer is an idealised ending.", "method": "Plane-wave PAW DFT, with a dipole correction, a 3×3 k-mesh and 0.15 eV of Gaussian smearing, from which the energies are extrapolated to none. r²SCAN+rVV10 (cutoff 570 eV) chose the structures. RPBE (510 eV) and PBEsol (510 eV) relaxed those again wherever they give a value, with no wider search. All are on r²SCAN+rVV10's lattice. In the DFT code each final energy had a search for lower electronic states with collinear spins, which doesn't try every magnetic order. There is no spin–orbit, zero-point or thermal term, and no vibrations were calculated. The free atom is in each method's lowest state, which needn't be the real atom's.", "search": "The learned potentials PET-MAD-S v1.6.0 and PET-OMat-S v1.0.0 (with D3) and a third one relaxed 370 random, grown and altered starts, and any that split or came within 4.3 Å of its periodic image was dropped. r²SCAN+rVV10 at 450 eV on a 2×2 k-mesh shifted off Γ began to relax 15 of their low structures, and went on with 7, of which 4 had the full settings. A potential also chose some of the relaxations' steps, but every structure here ends on DFT's own forces (at most 0.06 eV/Å, or 0.08 in the other relaxed methods).", "definitions": "A cluster is heaped if an atom sits on top of others, or stands over 1.2 Å above one and clearly further from the slab, so an upright one counts. Any other is called flat, and can be tilted, puckered or even three-dimensional. Either may be a saddle. One under which a bond of the slab has parted counts apart, as reacted. Reactions, alloying and defects weren't searched for. But for their difference, the energies are of the lower of flat and heaped, and a positive binding is a gain.", "known_errors": "This method missed our own marks against measurements. In r²SCAN+rVV10, dimers' binding on metals had a median error of 47% (0.09 eV; always guessing the measured median gives 34%), too strong in 6 of 14, with the right sign in 10 of 11 changes over 0.1 eV. Lone atoms' binding, nearly all on metals, had a median error of 26% (0.53 eV; always guessing the measured median gives 15%), too strong in 21 of 26, with the right sign in 48 of 62 changes over 0.1 eV. Whether the flat cluster of six is the lower gave the observed wetting in 50 of 59 pairs, and wrongly said 'wets' in 9 and 'does not wet' in 0, while guessing that metals alone are wetted gets 50. No nitride, silica or passivated face was among these. A search of twice the effort from another seed, on 25 random pairs of this sort, ended over 0.1 eV lower for 8 of 129 structures and as much higher for 1 (by at most 1.2 eV, or 11% of that one's binding against free atoms). It found 6 forms that the first hadn't, and missed 3. With a denser mesh (and a metal one layer thicker) or a wider sheet, the binding per atom of 12 clusters of four against free atoms moved by at most 0.09 eV (2%). Heaped less flat moved by at most 0.11 eV (10% of its mean size), but for one case whose new search missed the lowest heap, by 2.0 eV.", "energies_eV": {"heaped less flat, for the whole cluster (positive if flat is lower)": {"r²SCAN+rVV10": 0.8, "RPBE": 0.17, "PBEsol": 0.59}, "binding per atom, against lone adatoms": {"r²SCAN+rVV10": 0.0, "RPBE": -0.11, "PBEsol": -0.18}, "binding of the last atom, against a lone adatom": {"r²SCAN+rVV10": 0.11, "RPBE": 0.04, "PBEsol": -0.02}, "binding per atom, against free atoms": {"r²SCAN+rVV10": 2.72, "RPBE": 1.97, "PBEsol": 2.84}}, "agreement_on_the_sign": {"heaped less flat, for the whole cluster (positive if flat is lower)": "all 3 methods agree", "binding per atom, against lone adatoms": "too close to tell, as a value is within 0.04 eV of zero"}, "reacted_over_the_lowest_intact_in_r²SCAN+rVV10_eV": 0.05, "structures_in_r²SCAN+rVV10": {"surface_cell_ang": [[10.35, 0.0], [-5.17, 8.96]], "flat": {"shape": "planar", "raised_atoms": 0, "distances_between_neighbours_ang": [2.9, 2.91, 2.96], "each_atom's_nearest_in_the_slab_ang": ["O 2.08, O 2.11, O 2.15", "O 2.08, O 2.11, O 2.15", "O 2.09, O 2.15, O 2.15"], "heights_over_the_clean_slab's_highest_atom_but_H_ang": [1.45, 1.45, 1.47], "largest_move_of_a_slab_atom_but_H_ang": 0.22, "bader_charge_e": 2.92, "atoms'_Hirshfeld_moments_muB": [4.8, 4.8, -4.9], "moment_of_the_cell_muB": 4.9, "work_function_eV": 3.94, "binding_within_the_cluster_lifted_off_and_frozen_eV": 1.91, "binding_of_that_frozen_cluster_to_the_slab_eV": 6.26, "distance_to_its_periodic_image_ang": 7.9, "atoms_from_its_middle_ang": ["Mn -1.70 0.02 -0.01", "Mn 0.87 -1.46 -0.01", "Mn 0.83 1.44 0.02"], "nearest_slab_atoms_ang": ["O -3.34 -0.01 -1.29", "O 1.66 -2.89 -1.29", "O 1.65 2.86 -1.29", "O -0.85 1.44 -1.31", "O 1.68 -0.02 -1.31", "O -0.85 -1.46 -1.30", "Ti -2.62 1.53 -2.46", "Ti 2.63 -1.50 -2.46", "Ti -2.61 -1.55 -2.45", "Ti -0.04 -3.03 -2.45", "Ti 2.63 1.48 -2.46", "Ti -0.03 3.02 -2.46", "Ti -0.01 -0.01 -2.59"]}, "heaped": {"shape": "planar", "raised_atoms": 1, "distances_between_neighbours_ang": [2.64, 2.65, 3.24], "each_atom's_nearest_in_the_slab_ang": ["O 2.03, O 2.07, O 2.22", "O 3.48", "O 2.03, O 2.07, O 2.21"], "heights_over_the_clean_slab's_highest_atom_but_H_ang": [1.43, 3.52, 1.43], "largest_move_of_a_slab_atom_but_H_ang": 0.18, "bader_charge_e": 2.17, "atoms'_Hirshfeld_moments_muB": [4.8, -4.5, 4.8], "moment_of_the_cell_muB": 5.5, "work_function_eV": 3.14, "binding_within_the_cluster_lifted_off_and_frozen_eV": 1.83, "binding_of_that_frozen_cluster_to_the_slab_eV": 5.54, "distance_to_its_periodic_image_ang": 7.7, "atoms_from_its_middle_ang": ["Mn -1.42 -0.78 -0.69", "Mn 0.04 -0.06 1.39", "Mn 1.38 0.84 -0.70"], "nearest_slab_atoms_ang": ["O -2.98 -0.67 -1.99", "O 2.08 2.25 -1.99", "O -0.52 -2.10 -2.01", "O 2.08 -0.59 -2.01", "O -0.44 0.77 -1.95", "Ti -2.23 -2.21 -3.15", "Ti 3.04 0.83 -3.15", "Ti 0.36 2.34 -3.13", "Ti -2.19 0.86 -3.13", "Ti 0.40 -0.69 -3.19"]}, "reacted": {"shape": "planar", "distances_between_neighbours_ang": [2.79, 2.79, 2.87], "each_atom's_nearest_in_the_slab_ang": ["O 1.91, O 2.05, O 2.05", "O 1.93, O 2.03, O 2.05", "O 1.93, O 2.03, O 2.05"], "heights_over_the_clean_slab's_highest_atom_but_H_ang": [1.24, 1.26, 1.26], "slab_bonds_parted": {"O–Ti": 3}, "largest_move_of_a_slab_atom_but_H_ang": 2.28, "bader_charge_e": 3.29, "atoms'_Hirshfeld_moments_muB": [4.0, -4.2, -4.2], "moment_of_the_cell_muB": -4.2, "work_function_eV": 3.93, "distance_to_its_periodic_image_ang": 8.0, "atoms_from_its_middle_ang": ["Mn 1.59 0.00 -0.01", "Mn -0.80 -1.43 0.01", "Mn -0.80 1.43 0.01"], "nearest_slab_atoms_ang": ["O -0.01 0.00 1.03", "O -0.02 -2.93 -1.12", "O -0.02 2.93 -1.12", "O 2.57 1.42 -1.12", "O 2.57 -1.42 -1.12", "O -2.51 1.52 -1.11", "O -2.51 -1.52 -1.11", "Ti -1.71 0.00 -2.27", "Ti 0.90 1.52 -2.32", "Ti 0.90 -1.52 -2.32", "Ti -1.74 -3.06 -2.25", "Ti -1.74 3.06 -2.25", "Ti 3.55 0.00 -2.25"]}}, "lone_adatom": {"binding_against_the_free_atom_eV": {"r²SCAN+rVV10": 2.72, "RPBE": 2.08, "PBEsol": 3.02}, "in_r²SCAN+rVV10": {"each_atom's_nearest_in_the_slab_ang": ["O 2.01, O 2.01, O 2.01"], "heights_over_the_clean_slab's_highest_atom_but_H_ang": [1.26], "largest_move_of_a_slab_atom_but_H_ang": 0.15, "bader_charge_e": 1.36, "atoms'_Hirshfeld_moments_muB": [4.6], "moment_of_the_cell_muB": 4.7, "work_function_eV": 4.13}}, "free_atom's_unpaired_electrons": {"r²SCAN+rVV10": 5.0, "RPBE": 5.0, "PBEsol": 5.0}, "clean_slab_in_r²SCAN+rVV10": {"work_function_eV": 5.64}, "other_runs": "Those of the lone adatom, the clean slab and the other references are in this pair's record of two atoms, and each smaller cluster's in its own.", "run_times": ["relaxations with a learned potential, and not DFT, 4 runs (111 atoms): 1 to 10 s each on one shared H100.", "search for a cluster's structures on the learned potential PET-MAD-S v1.6.0 (111 atoms): 876 s on 8 vCPUs (AMD EPYC).", "search for a cluster's structures on the learned potential PET-OMat-S v1.0.0 (111 atoms): 367 s on 8 vCPUs (AMD EPYC).", "r²SCAN+rVV10 points of a first look at a cluster, in the DFT code, 7 runs (111 atoms): 169 to 432 s each on 16 vCPUs (AMD EPYC, Intel Xeon).", "r²SCAN+rVV10 points of a first look at a cluster (first steps chosen on PET-OMat-S v1.0.0, corrected to them), in the DFT code, 3 runs (111 atoms): 208 to 292 s each on 16 vCPUs (AMD EPYC, AMD EPYC 9755).", "r²SCAN+rVV10 points of a first look at a cluster (first steps chosen on PET-MAD-S v1.6.0, corrected to them), in the DFT code, 5 runs (111 atoms): 250 to 691 s each on 16 vCPUs (AMD EPYC, AMD EPYC 9755, Intel Xeon).", "r²SCAN+rVV10 points that relax a cluster (first steps chosen on PET-OMat-S v1.0.0, corrected to them), in the DFT code (111 atoms): 1,100 s on 16 vCPUs (Intel Xeon).", "r²SCAN+rVV10 points that relax a cluster (first steps chosen on PET-MAD-S v1.6.0, corrected to them), in the DFT code, 2 runs (111 atoms): 307 to 637 s each on 16 vCPUs (AMD EPYC, Intel Xeon).", "r²SCAN+rVV10 points that relax a cluster, with the search for lower states (first steps chosen on PET-OMat-S v1.0.0, corrected to them), in the DFT code (111 atoms): 506 s on 32 vCPUs (AMD EPYC).", "r²SCAN+rVV10 points that relax a cluster, with the search for lower states, in the DFT code (111 atoms): 542 s on 32 vCPUs (AMD EPYC).", "r²SCAN+rVV10 points that relax a cluster, with the search for lower states (first steps chosen on PET-MAD-S v1.6.0, corrected to them), in the DFT code, 2 runs (111 atoms): 561 to 1,342 s each on 32 vCPUs (AMD EPYC, Intel Xeon).", "RPBE points that relax a cluster, with the search for lower states (first steps chosen on PET-OMat-S v1.0.0, corrected to them), in the DFT code (111 atoms): 203 s on 32 vCPUs (AMD EPYC).", "PBEsol points that relax a cluster, with the search for lower states (first steps chosen on PET-OMat-S v1.0.0, corrected to them), in the DFT code (111 atoms): 449 s on 32 vCPUs (Intel Xeon).", "r²SCAN+rVV10 single points of a cluster lifted off its slab, with the search for lower states, in the DFT code, 2 runs (3 atoms): 216 to 518 s each on 8 vCPUs (Intel Xeon).", "RPBE points that relax a cluster, with the search for lower states (first steps chosen on PET-MAD-S v1.6.0, corrected to them), in the DFT code (111 atoms): 389 s on 32 vCPUs (AMD EPYC).", "PBEsol points that relax a cluster, with the search for lower states (first steps chosen on PET-MAD-S v1.6.0, corrected to them), in the DFT code (111 atoms): 680 s on 32 vCPUs (Intel Xeon)."]}